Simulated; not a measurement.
{"formula": "BaTaH7", "space_group": "P2_1", "property": "elastic stiffness", "method": {"name": "r²SCAN, from the stresses under small strains with the atoms relaxed, at 0 K", "program": "dft", "known_error": "In our tests of r²SCAN on semiconductors and insulators without moments, the bulk modulus was typically 6% from the measured one (167 crystals), and the shear modulus 4%, mostly too high (57)."}, "notes": ["The values leave out spin–orbit coupling.", "The remaining notes are on the crystal's structure and ground state.", "The gap in r²SCAN is typically 20 to 30% too narrow, by our tests."], "caution": "Some of these results are doubtful; see the notes after them.", "structure": {"cell": {"a": 5.737, "b": 5.157, "c": 7.026, "beta": 111.79}, "sites": [["Ba", "2a", 0.1418, 0, 0.2967], ["Ta", "2a", 0.4089, -0.0136, 0.8743], ["H", "2a", 0.0869, 0.0024, 0.8783], ["H", "2a", 0.1949, 0.8054, 0.6532], ["H", "2a", 0.2508, 0.2135, 0.6581], ["H", "2a", 0.2863, 0.3797, 0.9505], ["H", "2a", 0.3587, 0.7545, 0.0709], ["H", "2a", 0.4341, 0.466, 0.3134], ["H", "2a", 0.4955, 0.6398, 0.8537]], "relaxed_in": "r²SCAN", "starting_structure": "a guess, made by putting other elements into another crystal's structure, and relaxing or resizing it with learned potentials"}, "values": {"bulk_modulus_GPa": null, "shear_modulus_GPa": null, "young_modulus_GPa": null, "poisson_ratio": null, "elastically_stable": null, "elastic_constants_GPa": null, "density_g_per_cm3": 5.6}, "ground_state": {"method": "r²SCAN", "program": "dft", "energy_above_hull_meV_per_atom": 0, "magnetic_order": "none"}, "notes_on_the_results": {"notes": ["A strain of about 1% moves atoms by up to 0.29 Å, too far for the stresses to be taken as linear in it, so there are no reliable elastic constants. The crystal is very soft along that motion, or unstable. Atoms of the site H4, counting that element's sites in the structure's order, move furthest, one of them roughly along [01−1], under the strain ε₂ = +1%, ε₄ = −1.5% (x along a and y in the plane of a and b).", "A linear fit to the stresses all the same gives, in GPa, C₁₁ = 55.6, C₁₂ = 6.2, C₁₃ = 31.3, C₂₂ = 60.4, C₂₃ = 17.0, C₃₃ = 99.8, C₄₄ = −0.6, C₅₅ = 27.0, C₆₆ = 7.9, C₁₅ = −3.8, C₂₅ = −1.1, C₃₅ = −1.9, C₄₆ = 17.0 (atoms relaxed under strains of about 1%, x along a and y in the plane of a and b). By those the crystal would be mechanically unstable, but such a fit can't show that it is. These numbers may be far off, and don't count as results."]}, "run_times": {"this_property": ["r²SCAN relaxation in a fixed cell for the elastic constants, 8 runs (18 atoms, 100 k-points): from 12 s (7 steps) to 52 s (11 steps) on 16 vCPUs (Intel Xeon), summing to 4.0 min."]}}